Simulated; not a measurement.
{"series": "Adsorption of Si(OEt)4 on fluorinated crystalline oxides", "what_changes": "the oxide", "about": "These values are gathered from the members' own records, and the series may have further members that aren't given here. A pair of members is compared in the methods that have both. The methods disagree on it if two put it in opposite orders, each by more than any stated margin, and it's otherwise too close to tell if one is within that margin. Signs are counted likewise. A percentage is null where the mean size is within the margin. Agreement between methods doesn't show that they're right.", "quantities": [{"quantity": "adsorption energy, in eV", "methods_and_checks": ["Plane-wave PAW DFT, with one adsorbate in a periodic slab's cell. A learned potential proposed the poses, r²SCAN+rVV10 relaxed the best, and the other functionals took its lowest structure, which they relaxed again on metals and left as it was elsewhere, so another form may be lower in them. Each value is for the lowest structure found in which the adsorbate stays whole, counted from the clean slab and the free adsorbate, and is negative for binding. A member that reacted in every start, or in effect in its lowest structure, is missing. Reactions weren't searched for and no barrier was calculated, so a member with no remark on a lower product may be only metastable too. Members can also differ in their cell, as each one's coverage shows, and unlike surfaces in their slab's thickness and in how fully they're ended."], "members": [{"member": "fluorinated α-Al₂O₃(0001), with 15.3 bridging F per nm²", "note": "0.7 per nm²; no bond to the surface; its class is unchecked against measurements", "r²SCAN+rVV10": -0.69, "rev-vdW-DF2": -0.58, "RPBE-D3": -0.67, "HSE06-D3": -0.8, "ωB97M-V": -0.74}, {"member": "α-cristobalite SiO₂(101) with 4.9 F per nm²", "note": "0.6 per nm²; no bond to the surface; its class is unchecked against measurements", "r²SCAN+rVV10": -0.73, "rev-vdW-DF2": -0.57, "RPBE-D3": -0.58, "HSE06-D3": -0.71, "ωB97M-V": -0.77}, {"member": "fluorinated anatase TiO₂(101), with 5.2 terminal F and 5.2 bridging F per nm²", "note": "0.9 per nm²; no bond to the surface; its class is unchecked against measurements; its own record has a doubt", "r²SCAN+rVV10": -0.64, "rev-vdW-DF2": -0.5, "RPBE-D3": -0.62, "HSE06-D3": -0.75}, {"member": "fluorinated wurtzite ZnO(10-10), with 11.9 F per nm²", "note": "0.5 per nm²; O bonded to the surface's Zn at 2.00 Å, with 1 Zn–F bond of the slab opened; counted from a metastable form of the clean slab; its class is unchecked against measurements", "r²SCAN+rVV10": -1.98, "rev-vdW-DF2": -1.41, "RPBE-D3": -1.33, "HSE06-D3": -1.66, "ωB97M-V": -1.91}, {"member": "fluorinated β-Ga₂O₃(010), with 2.9 terminal F and 8.7 bridging F per nm²", "note": "0.7 per nm²; O bonded to the surface's Ga at 1.96 Å; counted from a metastable form of the clean slab; its class is unchecked against measurements", "r²SCAN+rVV10": -2.48, "rev-vdW-DF2": -1.91, "RPBE-D3": -1.47, "HSE06-D3": -2.2, "ωB97M-V": -2.48}, {"member": "fluorinated bixbyite Y₂O₃(111), with 3.1 bridging F per nm²", "note": "0.5 per nm²; O bonded to the surface's Y at 2.37 Å; its class is unchecked against measurements", "r²SCAN+rVV10": -2.61, "rev-vdW-DF2": -2.12, "RPBE-D3": -1.79, "HSE06-D3": -2.77, "ωB97M-V": -2.73}, {"member": "fluorinated monoclinic ZrO₂(-111), with 18.0 F per nm²", "note": "0.8 per nm²; O bonded to the surface's Zr at 2.29 Å, with 2 Zr–O and 5 Zr–F bonds of the slab opened; counted from a metastable form of the clean slab; its class is unchecked against measurements", "r²SCAN+rVV10": -1.64, "rev-vdW-DF2": -1.77, "HSE06-D3": -1.97, "ωB97M-V": -1.69}, {"member": "fluorinated bixbyite In₂O₃(111), with 3.4 bridging F per nm²", "note": "0.6 per nm²; Si bonded to the surface's O at 1.78 Å, with 3 In–F bonds of the slab opened; its class is unchecked against measurements", "r²SCAN+rVV10": -2.28, "rev-vdW-DF2": -1.65, "RPBE-D3": -1.23, "HSE06-D3": -2.17, "ωB97M-V": -2.26}, {"member": "fluorinated rutile SnO₂(110), with 4.7 terminal F and 4.7 bridging F per nm²", "note": "0.8 per nm²; no bond to the surface; its class is unchecked against measurements; its own record has a doubt", "r²SCAN+rVV10": -0.9, "rev-vdW-DF2": -0.86, "RPBE-D3": -0.86, "HSE06-D3": -0.86}, {"member": "fluorinated monoclinic HfO₂(-111), with 18.3 F per nm²", "note": "0.8 per nm²; O bonded to the surface's Hf at 2.26 Å, with 2 Hf–O and 5 Hf–F bonds of the slab opened; counted from a metastable form of the clean slab; its class is unchecked against measurements", "r²SCAN+rVV10": -1.85, "rev-vdW-DF2": -1.93, "RPBE-D3": -2.43, "HSE06-D3": -2.15, "ωB97M-V": -1.83}]}]}